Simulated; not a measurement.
{"formula": "Ra3TcO6", "space_group": "C2/m", "property": "effective masses", "method": {"name": "r²SCAN without spin–orbit coupling or phonons, as the bare bands' conductivity masses, averaged over each edge's carriers at 300 K", "program": "The DFT code and BoltzTraP2 26.3.1", "known_error": "Our tests don't cover masses that fail their checks, or that are from a gap under 0.1 eV."}, "notes": ["The remaining notes are on the crystal's structure and ground state.", "Nearly all the compounds of Ra from which the hull is built are copies of like elements' compounds, so a missing competing phase is likelier than usual.", "r²SCAN can choose the wrong magnetic order, or give one to a crystal that really has none."], "caution": "Some of these results are doubtful; see the notes after them.", "values": {"electron_mass_mₑ": null, "hole_mass_mₑ": null}, "structure": {"cell": {"a": 10.638, "b": 6.22, "c": 6.492, "beta": 123.51}, "sites": [["Ra", "2a", 0, 0, 0], ["Ra", "4i", 0.2396, 0, 0.722], ["Tc", "2d", 0, 0.5, 0.5], ["O", "4i", 0.3026, 0, 0.2196], ["O", "8j", 0.0543, 0.2775, 0.3491]], "relaxed_in": "r²SCAN", "starting_structure": "a guess, made by putting other elements into another crystal's structure, with its cell estimated from like compounds, by learned potentials and a fit to DFT's volumes"}, "ground_state": {"method": "r²SCAN", "program": "dft", "energy_above_hull_meV_per_atom": 0, "magnetic_order": "antiferromagnetic", "kind_of_order_is_decided_in_this_method": false}, "notes_on_the_results": {"notes": ["Carrier masses, by BoltzTraP2 on the DFT code's bands in r²SCAN without spin–orbit coupling, whose gap is 0.07 eV. They are averaged over the carriers in all of a band edge's valleys at 300 K, with one relaxation time, and over magnetic domains. The figures in these notes are only a guide, and aren't given as values.", "Electrons: 0.88 mₑ at 13° from the normal to the bc plane, 1.10 along b and 1.29 at 13° from c, with a harmonic mean of 1.06. Their density-of-states mass, with all bands and valleys, is 1.13 mₑ. At the edge's own wavevector, the next band of its spin lies 0.49 eV higher. Among the states within 0.1 eV of the edge, that vertical distance falls to about 0.28 eV.", "Holes: 3.71 mₑ at 5° from a, 6.73 along b and 22.2 at 5° from the normal to the ab plane, with a harmonic mean of 6.48. Their density-of-states mass, with all bands and valleys, is 8.85 mₑ. At the edge's own wavevector, the next band of its spin lies 1.46 eV lower. Among the states within 0.1 eV of the edge, that vertical distance falls to about 1.44 eV.", "The magnetic cell is twice as large as the crystal's primitive cell. That folds the bands, so the next band can be the same one, brought from another wavevector.", "With a gap under 0.1 eV the masses are unsure, since a slight error in the levels could close it, or change a light mass greatly.", "The remaining notes are on the crystal's structure and ground state.", "The magnetic order is undecided, since the lowest states are too close to rank with confidence.", "In its magnetic order, a distortion shifts atoms by up to 0.02 Å, which is averaged out in the structure that is given.", "Without a U, the gap in r²SCAN of a compound with moments on an open d shell can be several times too narrow."]}, "run_times": {"this_property": ["r²SCAN single point with band energies, 6 runs (20 atoms, 256 k-points, spin-polarised): from 2.1 min (bands at 1 k-point) to 6.6 min (bands at 320 k-points) on 16 vCPUs, summing to 25 min.", "BoltzTraP2, band interpolation and Boltzmann transport (20 atoms, 6 bands, 592 irreducible k-points): 4 s on 4 vCPUs (AMD EPYC).", "Together these used 6.6 vCPU-hours."]}}